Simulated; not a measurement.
{"material": "Pnma SrIn₂O₄(001) on Fm-3m SrSe(100)", "family": "junctions of semiconductors and insulators", "design": {"substrate": "SrSe", "film": "SrIn2O4", "fit": 1}, "method": "One abrupt interface between two stoichiometric slabs in vacuum, at 0 K, with the film strained to the substrate. Indices are on the axes of each space group's standard setting. Each crystal was relaxed beforehand in r²SCAN+rVV10 in VASP. The learned potential PET-MAD ranked its faces and endings, and with D3 chose the arrangement, and but for magnetic metals and some other magnets set the film's thinning and inner displacements and each slab's far face, which DFT holds as they are. r²SCAN+rVV10 in our DFT code (PAW, 480 eV, dipole correction) relaxed up to 6 Å on each side of the interface, and the same atoms of each slab alone, for up to three pairs of endings. The values are those of the pair with the highest work of separation less the cost of its two cuts, which is the potential's less what the bare slabs gain in DFT. Band edges are those of the unstrained bulk crystals in HSE06, plus any spin–orbit shift from r²SCAN in VASP, lined up by the atoms' potentials in each slab's middle, and followed to the interface along any field there.", "check_against_measurements": {"summary": "The valence offsets were compared with published measurements on 103 pairs, whatever face was measured, and the conduction offsets on 40, many of them derived from measured gaps. They were 0.91 and 0.93 eV off (root mean square). Half of the valence offsets were within 0.38 eV, but 19 missed by over 1 eV, and the worst by 3.9 eV. Sorted afterwards, those with a face that is said to be made neutral by a partly filled plane, or with a warning of a field, did no better than predicting no change, and those with a gap of over 6 eV were about 1.2 eV off. The work and the dipole are unchecked. About a fifth of the library was added after this comparison: most of its magnets, ordered alloys and semimetals, every crystal of over 24 atoms, and those with Pr, Nd or a noble gas.", "properties": {"valence offset": {"bar": "missed, with a mean error in a change of 0.92 eV, against a bar of 0.35 and 1.76 for predicting no change", "least_change_taken_as_resolved": "0.95 eV"}, "conduction offset": {"bar": "missed, with a mean error in a change of 0.70 eV, against a bar of 0.35 and 1.42 for predicting no change", "least_change_taken_as_resolved": "0.95 eV"}}}, "known_limit": "Our DFT code often warns that a k-mesh, which is shifted off Γ, lacks the crystal's symmetry. For 107 bulk crystals with that warning, the HSE06 gaps were within 0.1 eV of VASP's. Its effect on the slabs is untested.", "warnings": ["Only those faces of SrIn₂O₄ that have small cells were tried, so it may have one of lower energy.", "Nothing tests how far the two crystals would react in time, or whether this interface could be grown. Other faces, endings or oxygen contents can give very different values."], "substrate": {"formula": "SrSe", "space_group": "Fm-3m", "lattice_lengths_A": [6.251, 6.251, 6.251], "face": "(100)", "cells_in_the_ending": 1, "outer_planes_before_relaxing": "SrSe, SrSe at 3.1 Å", "on_the_relaxed_bare_face": "each element's outermost atom lies at a depth of 0.0 Å for Se and 0.1 Å for Sr", "hse06_gap_eV": 2.94, "r2scan_rvv10_gap_without_spin_orbit_coupling_eV": 2.6, "spin_orbit_coupling_included": true, "bare_ionisation_energy_eV": 4.92, "bare_electron_affinity_eV": 1.98}, "film": {"formula": "SrIn2O4", "space_group": "Pnma", "lattice_lengths_A": [9.829, 3.275, 11.516], "face": "(001)", "cells_in_the_ending": 1, "outer_planes_before_relaxing": "O, SrO at 0.7 Å, In₂ at 1.3 Å, O at 1.6 Å", "on_the_relaxed_bare_face": "each element's outermost atom lies at a depth of 0.0 Å for O, 0.7 Å for Sr and 1.0 Å for In", "note": "The lattice lengths are the unstrained crystal's, and the bare levels the strained film's.", "hse06_gap_eV": 3.49, "r2scan_rvv10_gap_without_spin_orbit_coupling_eV": 2.58, "spin_orbit_coupling_included": true, "bare_ionisation_energy_eV": 6.77, "bare_electron_affinity_eV": 3.28}, "fit": "3 cells of SrIn₂O₄(001) on 5 of SrSe(100), with [100] along [01-3], in 97.7 Å² and 228 atoms; the film is strained by +0.6% and +0.6% in the plane and −0.4% along its normal", "values": {"valence_offset_eV": -1.63, "conduction_offset_eV": -1.08, "work_of_separation_J_per_m2": 0.79, "shortest_distance_across_A": 2.39, "interface_dipole_eV": 0.22, "alignment": "staggered (type II), with the lower conduction edge in SrIn₂O₄ and the higher valence edge in SrSe"}, "standard_errors": {}, "definitions": {"valence_offset_eV": "The film's valence edge less the substrate's.", "conduction_offset_eV": "The film's conduction edge less the substrate's.", "work_of_separation_J_per_m2": "The energy to part the interface into two relaxed slabs, with the film still strained.", "shortest_distance_across_A": "The shortest distance between an atom of the substrate and one of the film.", "interface_dipole_eV": "How far joining raises the film's levels against the substrate's, from where a common vacuum level puts them."}, "search": ["the learned potential PET-MAD, with D3's dispersion, relaxed 32 placings, and has a work of separation of 0.84 J/m² for this one", "SrSe ends, before relaxing and in one cell of its face, in SrSe, SrSe at 3.1 Å", "SrIn₂O₄ ends, before relaxing and in one cell of its face, in O, SrO at 0.7 Å, In₂ at 1.3 Å, O at 1.6 Å"], "other_endings": [], "bonding": "shortest distance across 2.39 Å (O–Sr, the film's atom first); contacts within 1.17 times their covalent radii and 0.7 Å of both atoms' shortest: O–Sr 5.1 per nm² at 2.39–2.93 Å, Sr–Se 4.1 per nm² at 3.22–3.59 Å, In–Sr 1.0 per nm² at 3.72 Å, Sr–Sr 1.0 per nm² at 3.82 Å", "structure": {"cell_A": [[4.42, 8.84, 0.0], [-8.84, 4.42, 0.0], [0.0, 0.0, 53.76]], "symbols": "Sr Se Sr Se Sr Se Sr Se Sr Se Sr Se Sr Se Sr Se Sr Se Sr Se Sr Se Sr Se Sr Se Sr Se Sr Se Sr Se Sr Se Sr Se Sr Se Sr Se Sr Se Sr Se Sr Se Sr Se Sr Se Sr Se Sr Se Sr Se Sr Se Sr Se O O Sr In In O O O O In In Sr O O O O Sr In In O O O O In In Sr O O O O Sr In In O O O O In In Sr O O O O Sr In In O O O O In In Sr O O O O Sr In In O O O O In In Sr O O O O Sr In In O O O O In In Sr O O O O Sr In In O O O O In In Sr O O O O Sr In In O O O O In In Sr O O O O Sr In In O O O O In In Sr O O O O Sr In In O O O O In In Sr O O O O Sr In In O O O O In In Sr O O O O Sr In In O O O O In In Sr O O", "substrate_atoms": 60, "positions_from_the_learned_potential_A": [[-2.21, 6.63, 7.05], [-4.42, 4.42, 6.97], [-4.42, 4.43, 10.09], [-2.21, 6.63, 10.11], [-2.21, 6.63, 13.22], [-4.42, 4.42, 13.22], [-4.42, 4.42, 16.35], [-2.21, 6.63, 16.35], [-2.19, 6.65, 19.52], [-4.38, 4.47, 19.47], [-4.4, 4.36, 22.57], [-2.22, 6.56, 22.76], [-2.21, 11.05, 7.05], [-4.42, 8.84, 6.97], [-4.42, 8.85, 10.09], [-2.21, 11.05, 10.11], [-2.21, 11.05, 13.22], [-4.42, 8.84, 13.22], [-4.42, 8.84, 16.35], [-2.21, 11.05, 16.35], [-2.22, 11.1, 19.41], [-4.41, 8.82, 19.5], [-4.15, 9.19, 22.64], [-2.16, 11.29, 22.32], [-6.63, 6.63, 7.05], [0.0, 0.0, 6.97], [-8.84, 4.43, 10.09], [-6.63, 6.63, 10.11], [-6.63, 6.63, 13.22], [0.0, 0.0, 13.22], [0.0, 0.0, 16.35], [-6.63, 6.63, 16.35], [-6.62, 6.6, 19.53], [-0.01, 0.04, 19.49], [4.24, 8.62, 23.27], [-6.52, 6.79, 23.15], [2.21, 6.63, 7.05], [0.0, 4.42, 6.97], [0.0, 4.43, 10.09], [2.21, 6.63, 10.11], [2.21, 6.63, 13.22], [0.0, 4.42, 13.22], [0.0, 4.42, 16.35], [2.21, 6.63, 16.35], [2.23, 6.65, 19.48], [-0.01, 4.37, 19.37], [-0.01, 4.23, 22.3], [1.96, 6.41, 22.44], [-2.21, 2.21, 7.05], [0.0, 8.84, 6.97], [0.0, 8.85, 10.09], [-2.21, 2.21, 10.11], [-2.21, 2.21, 13.22], [0.0, 8.84, 13.22], [0.0, 8.84, 16.35], [-2.21, 2.21, 16.35], [-2.22, 2.16, 19.5], [-0.02, 8.84, 19.44], [-0.02, 8.88, 22.66], [-2.2, 2.24, 22.65], [1.05, 2.15, 46.79], [-4.99, 8.48, 46.16], [0.05, 0.15, 46.05], [2.9, 5.85, 45.7], [-5.94, 6.58, 45.82], [-3.75, 10.96, 45.61], [-6.87, 4.73, 44.6], [1.62, 3.29, 44.2], [2.99, 6.02, 43.6], [0.76, 1.56, 43.23], [-3.74, 10.99, 43.23], [-5.2, 8.07, 42.77], [4.21, 8.47, 42.6], [-6.38, 5.71, 41.95], [-4.16, 10.15, 41.25], [2.02, 4.08, 40.67], [-2.97, 12.52, 40.5], [-5.95, 6.55, 40.03], [2.95, 5.96, 39.97], [0.75, 1.54, 39.61], [3.84, 7.74, 39.0], [-4.59, 9.29, 38.51], [-5.91, 6.65, 37.89], [-3.7, 11.07, 37.53], [0.79, 1.64, 37.47], [2.22, 4.51, 37.01], [-7.18, 4.11, 36.84], [3.41, 6.87, 36.26], [1.2, 2.45, 35.51], [-4.97, 8.53, 34.93], [0.02, 0.09, 34.76], [3.0, 6.06, 34.29], [-5.91, 6.65, 34.24], [-3.7, 11.07, 33.88], [-6.8, 4.87, 33.26], [1.63, 3.32, 32.77], [2.96, 5.96, 32.16], [0.74, 1.53, 31.79], [-3.74, 10.97, 31.74], [-5.18, 8.1, 31.27], [4.23, 8.5, 31.1], [-6.36, 5.73, 30.52], [-4.16, 10.13, 29.8], [1.99, 4.08, 29.17], [-2.99, 12.53, 29.06], [-5.96, 6.58, 28.57], [2.96, 5.96, 28.55], [0.75, 1.63, 28.13], [3.84, 7.72, 27.64], [-4.64, 9.23, 27.12], [-5.9, 6.58, 26.4], [-3.67, 11.03, 26.11], [-8.01, 6.05, 26.0], [2.32, 4.68, 25.54], [-7.22, 4.13, 25.54], [-5.34, 11.3, 24.92], [-4.84, 5.09, 46.79], [-2.04, 7.01, 46.16], [-5.84, 3.09, 46.05], [-2.99, 8.8, 45.7], [-3.0, 5.11, 45.82], [-0.81, 9.49, 45.61], [-3.92, 3.26, 44.6], [-4.27, 6.24, 44.2], [-2.91, 8.97, 43.6], [-5.14, 4.5, 43.23], [-0.79, 9.51, 43.23], [-2.25, 6.6, 42.77], [-1.68, 11.42, 42.6], [-3.43, 4.24, 41.95], [-1.21, 8.68, 41.25], [-3.88, 7.03, 40.67], [-0.03, 11.04, 40.5], [-3.01, 5.08, 40.03], [-2.94, 8.9, 39.97], [-5.14, 4.49, 39.61], [-2.05, 10.69, 39.0], [-1.64, 7.81, 38.51], [-2.97, 5.18, 37.89], [-0.75, 9.6, 37.53], [-5.1, 4.58, 37.47], [-3.67, 7.46, 37.01], [-4.23, 2.63, 36.84], [-2.49, 9.82, 36.26], [-4.7, 5.4, 35.51], [-2.02, 7.06, 34.93], [-5.88, 3.04, 34.76], [-2.89, 9.0, 34.29], [-2.96, 5.18, 34.24], [-0.76, 9.6, 33.88], [-3.85, 3.39, 33.26], [-4.26, 6.27, 32.77], [-2.94, 8.91, 32.16], [-5.15, 4.48, 31.79], [-0.8, 9.5, 31.74], [-2.24, 6.63, 31.27], [-1.67, 11.45, 31.1], [-3.42, 4.26, 30.52], [-1.22, 8.67, 29.79], [-3.87, 6.99, 29.14], [-0.01, 11.02, 29.05], [-2.99, 5.05, 28.52], [-2.94, 8.9, 28.55], [-5.13, 4.49, 28.22], [-2.04, 10.68, 27.56], [-1.67, 7.74, 27.11], [-3.03, 5.04, 26.21], [-0.84, 9.58, 26.03], [-5.23, 4.39, 26.15], [-3.67, 7.39, 25.72], [-4.3, 2.63, 25.5], [-2.73, 9.48, 24.94], [-1.9, 3.62, 46.79], [0.91, 5.54, 46.16], [-2.9, 1.62, 46.05], [-0.04, 7.33, 45.7], [-0.05, 3.63, 45.82], [2.14, 8.01, 45.61], [-0.97, 1.78, 44.6], [-1.32, 4.76, 44.2], [0.04, 7.49, 43.6], [-2.19, 3.03, 43.23], [2.16, 8.04, 43.23], [0.7, 5.12, 42.77], [1.27, 9.95, 42.6], [-0.48, 2.76, 41.95], [1.74, 7.21, 41.25], [-0.93, 5.55, 40.67], [2.92, 9.57, 40.5], [-0.06, 3.61, 40.03], [0.01, 7.43, 39.97], [-2.2, 3.01, 39.61], [0.9, 9.22, 39.0], [1.3, 6.34, 38.51], [-0.02, 3.7, 37.89], [2.19, 8.13, 37.53], [-2.16, 3.11, 37.47], [-0.72, 5.99, 37.01], [-1.29, 1.16, 36.84], [0.46, 8.35, 36.26], [-1.75, 3.93, 35.51], [0.92, 5.58, 34.93], [-2.93, 1.56, 34.76], [0.05, 7.53, 34.29], [-0.02, 3.71, 34.24], [2.19, 8.12, 33.88], [-0.9, 1.92, 33.26], [-1.32, 4.8, 32.77], [0.01, 7.43, 32.16], [-2.2, 3.01, 31.79], [2.15, 8.03, 31.74], [0.71, 5.15, 31.27], [1.28, 9.97, 31.1], [-0.47, 2.79, 30.52], [1.71, 7.18, 29.8], [-0.93, 5.53, 29.12], [-1.49, 0.75, 29.03], [-0.07, 3.62, 28.52], [0.02, 7.44, 28.53], [-2.15, 3.05, 28.05], [0.89, 9.21, 27.57], [1.29, 6.3, 27.04], [-0.04, 3.69, 26.06], [2.19, 8.12, 26.1], [-2.22, 2.91, 25.88], [-0.69, 6.13, 25.57], [-1.17, 1.09, 25.54], [0.38, 8.28, 24.93]], "relaxed_positions_A": [[-2.21, 6.63, 7.05], [-4.42, 4.42, 6.97], [-4.42, 4.43, 10.09], [-2.21, 6.63, 10.11], [-2.21, 6.63, 13.22], [-4.42, 4.42, 13.22], [-4.42, 4.42, 16.35], [-2.21, 6.63, 16.35], [-2.19, 6.67, 19.49], [-4.38, 4.48, 19.47], [-4.41, 4.42, 22.51], [-2.22, 6.58, 22.78], [-2.21, 11.05, 7.05], [-4.42, 8.84, 6.97], [-4.42, 8.85, 10.09], [-2.21, 11.05, 10.11], [-2.21, 11.05, 13.22], [-4.42, 8.84, 13.22], [-4.42, 8.84, 16.35], [-2.21, 11.05, 16.35], [-2.23, 11.11, 19.41], [-4.41, 8.83, 19.53], [-4.16, 9.21, 22.63], [-2.15, 11.31, 22.36], [-6.63, 6.63, 7.05], [0.0, 0.0, 6.97], [-8.84, 4.43, 10.09], [-6.63, 6.63, 10.11], [-6.63, 6.63, 13.22], [0.0, 0.0, 13.22], [0.0, 0.0, 16.35], [-6.63, 6.63, 16.35], [-6.63, 6.61, 19.48], [-0.02, 0.05, 19.54], [4.24, 8.62, 23.27], [-6.52, 6.8, 23.23], [2.21, 6.63, 7.05], [0.0, 4.42, 6.97], [0.0, 4.43, 10.09], [2.21, 6.63, 10.11], [2.21, 6.63, 13.22], [0.0, 4.42, 13.22], [0.0, 4.42, 16.35], [2.21, 6.63, 16.35], [2.22, 6.66, 19.46], [-0.01, 4.38, 19.38], [-0.01, 4.27, 22.3], [1.96, 6.43, 22.44], [-2.21, 2.21, 7.05], [0.0, 8.84, 6.97], [0.0, 8.85, 10.09], [-2.21, 2.21, 10.11], [-2.21, 2.21, 13.22], [0.0, 8.84, 13.22], [0.0, 8.84, 16.35], [-2.21, 2.21, 16.35], [-2.23, 2.17, 19.48], [-0.02, 8.86, 19.47], [-0.02, 8.9, 22.67], [-2.21, 2.3, 22.74], [1.05, 2.12, 46.78], [-4.99, 8.46, 46.16], [0.05, 0.12, 46.04], [2.9, 5.82, 45.69], [-5.94, 6.55, 45.81], [-3.75, 10.93, 45.6], [-6.87, 4.7, 44.59], [1.62, 3.26, 44.19], [2.99, 5.99, 43.59], [0.75, 1.53, 43.22], [-3.74, 10.96, 43.22], [-5.2, 8.04, 42.76], [4.21, 8.45, 42.59], [-6.38, 5.68, 41.94], [-4.16, 10.13, 41.24], [2.02, 4.05, 40.66], [-2.97, 12.49, 40.49], [-5.96, 6.52, 40.02], [2.95, 5.93, 39.96], [0.75, 1.51, 39.6], [3.84, 7.72, 38.99], [-4.59, 9.26, 38.5], [-5.92, 6.62, 37.88], [-3.7, 11.05, 37.52], [0.79, 1.61, 37.47], [2.22, 4.49, 37.0], [-7.18, 4.08, 36.83], [3.41, 6.85, 36.25], [1.2, 2.43, 35.5], [-4.97, 8.5, 34.92], [0.02, 0.06, 34.75], [3.0, 6.03, 34.28], [-5.91, 6.63, 34.23], [-3.71, 11.04, 33.87], [-6.8, 4.84, 33.25], [1.63, 3.3, 32.76], [2.96, 5.93, 32.15], [0.74, 1.51, 31.79], [-3.75, 10.95, 31.73], [-5.18, 8.07, 31.26], [4.23, 8.47, 31.09], [-6.37, 5.71, 30.51], [-4.16, 10.1, 29.81], [1.99, 4.06, 29.19], [-2.98, 12.51, 29.04], [-5.95, 6.55, 28.57], [2.95, 5.94, 28.55], [0.76, 1.61, 28.13], [3.83, 7.69, 27.65], [-4.64, 9.21, 27.13], [-5.88, 6.57, 26.41], [-3.66, 11.02, 26.11], [-7.99, 6.05, 25.99], [2.32, 4.67, 25.55], [-7.21, 4.11, 25.58], [-5.34, 11.28, 24.92], [-4.85, 5.07, 46.78], [-2.04, 6.98, 46.16], [-5.84, 3.07, 46.04], [-2.99, 8.77, 45.69], [-3.0, 5.08, 45.81], [-0.81, 9.46, 45.6], [-3.92, 3.23, 44.59], [-4.27, 6.21, 44.19], [-2.91, 8.94, 43.59], [-5.14, 4.48, 43.22], [-0.79, 9.49, 43.22], [-2.25, 6.57, 42.76], [-1.68, 11.39, 42.59], [-3.43, 4.21, 41.94], [-1.21, 8.65, 41.24], [-3.88, 7.0, 40.66], [-0.03, 11.02, 40.49], [-3.01, 5.05, 40.02], [-2.94, 8.88, 39.96], [-5.15, 4.46, 39.6], [-2.05, 10.66, 38.99], [-1.64, 7.79, 38.5], [-2.97, 5.15, 37.88], [-0.76, 9.57, 37.52], [-5.1, 4.55, 37.47], [-3.67, 7.43, 37.0], [-4.24, 2.61, 36.83], [-2.49, 9.79, 36.25], [-4.7, 5.37, 35.5], [-2.03, 7.03, 34.92], [-5.88, 3.01, 34.75], [-2.89, 8.98, 34.28], [-2.96, 5.15, 34.23], [-0.76, 9.57, 33.87], [-3.85, 3.36, 33.25], [-4.26, 6.24, 32.76], [-2.94, 8.88, 32.15], [-5.15, 4.45, 31.79], [-0.8, 9.47, 31.73], [-2.24, 6.6, 31.26], [-1.67, 11.42, 31.09], [-3.42, 4.23, 30.51], [-1.22, 8.64, 29.8], [-3.87, 6.97, 29.16], [-0.01, 11.0, 29.02], [-3.0, 5.02, 28.51], [-2.95, 8.87, 28.55], [-5.12, 4.47, 28.22], [-2.05, 10.65, 27.58], [-1.68, 7.72, 27.13], [-3.03, 5.04, 26.21], [-0.84, 9.56, 26.04], [-5.22, 4.38, 26.14], [-3.67, 7.37, 25.7], [-4.3, 2.59, 25.59], [-2.73, 9.47, 24.95], [-1.9, 3.59, 46.78], [0.9, 5.51, 46.16], [-2.9, 1.59, 46.04], [-0.04, 7.3, 45.69], [-0.05, 3.61, 45.81], [2.14, 7.99, 45.6], [-0.97, 1.76, 44.59], [-1.33, 4.73, 44.19], [0.04, 7.47, 43.59], [-2.19, 3.0, 43.22], [2.15, 8.01, 43.22], [0.7, 5.1, 42.76], [1.27, 9.92, 42.59], [-0.48, 2.74, 41.94], [1.74, 7.18, 41.24], [-0.93, 5.53, 40.66], [2.92, 9.54, 40.49], [-0.06, 3.58, 40.02], [0.01, 7.4, 39.96], [-2.2, 2.98, 39.6], [0.89, 9.19, 38.99], [1.3, 6.31, 38.5], [-0.02, 3.67, 37.88], [2.19, 8.1, 37.52], [-2.16, 3.08, 37.47], [-0.72, 5.96, 37.0], [-1.29, 1.13, 36.83], [0.46, 8.32, 36.25], [-1.75, 3.9, 35.5], [0.92, 5.55, 34.92], [-2.93, 1.54, 34.75], [0.05, 7.5, 34.28], [-0.02, 3.68, 34.23], [2.19, 8.1, 33.87], [-0.9, 1.89, 33.25], [-1.32, 4.77, 32.76], [0.01, 7.41, 32.15], [-2.2, 2.98, 31.79], [2.15, 8.0, 31.73], [0.71, 5.12, 31.26], [1.28, 9.95, 31.09], [-0.47, 2.76, 30.51], [1.71, 7.15, 29.81], [-0.94, 5.51, 29.13], [-1.49, 0.73, 29.01], [-0.07, 3.6, 28.49], [0.01, 7.42, 28.53], [-2.15, 3.03, 28.04], [0.89, 9.18, 27.58], [1.29, 6.28, 27.06], [-0.03, 3.68, 26.11], [2.2, 8.11, 26.09], [-2.22, 2.89, 25.86], [-0.71, 6.1, 25.58], [-1.16, 1.07, 25.57], [0.38, 8.26, 24.94]], "largest_force_eV_per_A": 0.065}, "run_times": ["structure search with the learned potential PET-MAD and D3 (228 atoms): 339 s on 16 vCPUs (AMD EPYC).", "r²SCAN+rVV10 potentials and edges of a bulk crystal in our DFT code, 2 runs (2 to 28 atoms): 7 to 10 s each on 16 vCPUs (AMD EPYC, Intel Xeon).", "HSE06 band edges of a bulk crystal in our DFT code (2 atoms): 6 s on 16 vCPUs (AMD EPYC).", "HSE06 band edges of a bulk crystal in our DFT code (28 atoms): 8 s on 60 vCPUs (AMD EPYC).", "r²SCAN+rVV10 relaxation of a slab in our DFT code, 3 runs (60 to 228 atoms): 25 to 761 s each on 16 vCPUs (AMD EPYC, Intel Xeon).", "r²SCAN+rVV10 single point of a slab in our DFT code, 3 runs (60 to 228 atoms): 14 to 203 s each on 16 vCPUs (AMD EPYC, Intel Xeon)."]}